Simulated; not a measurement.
{"series": "Single impacts of Ar at 25 eV on amorphous SiO₂, along the normal, aimed at a point 0.1 Å from the highest atom of the first element in the host's formula", "what_changes": "the surface's ending or coverage, and with it the atoms at the aim", "about": "These values are gathered from the members' own records, and the series may have further members that aren't given here. A pair of members is compared in the methods that have both. The methods disagree on it if two put it in opposite orders, each by more than any stated margin, and it's otherwise too close to tell if one is within that margin. Signs are counted likewise. A percentage is null where the mean size is within the margin. Agreement between methods doesn't show that they're right.", "quantities": [{"quantity": "the share of its energy that the projectile takes away, in %", "methods_and_checks": ["Each value is from one trajectory of a neutral atom into a slab at rest, by Born–Oppenheimer dynamics in VASP in the functional that is named. It hasn't been checked against measurements. The periodic cells are small, which can change what leaves and the damage. Such cells were tested against much larger ones with Ar, on a learned potential. Where either cell lost an atom off its top, both lost as many in about 70%. The counts of broken bonds differed by 28% of their mean. Bonds are judged by distance."], "members": [{"member": "a rearranged form of amorphous SiO₂ with F", "note": "In r²SCAN: The Ar is reflected, and keeps 2.89 eV (11.6% of its energy). Nothing else leaves within 208 fs. Once relaxed, atoms of the slab that have moved by over 1 Å: 1 Si and 1 F (the deepest began 0.4 Å beneath the host's top). The furthest move is 7.00 Å. Bonds between its remaining atoms that are broken: 1 Si–F. New ones: 1 Si–F and 1 Si–O (1.65 to 1.81 Å).", "r²SCAN": 11.6}, {"member": "a rearranged form of amorphous SiO₂ with OH", "note": "In r²SCAN: The Ar is reflected, and keeps 3.08 eV (12.3% of its energy). Nothing else leaves within 172 fs. Once relaxed, atoms of the slab that have moved by over 1 Å: 1 O and 4 H (the deepest began 1.5 Å beneath the host's top). The furthest move is 7.29 Å. Bonds between its remaining atoms that are broken: 1 Si–O. New ones: 1 Si–O (1.70 Å). Its own record lists a doubt.", "r²SCAN": 12.3, "PBEsol": 11.9, "RPBE": 15.8}, {"member": "amorphous SiO₂ with 1.4 free OH per nm²", "note": "In r²SCAN: The Ar is reflected, and keeps 3.37 eV (13.5% of its energy). Nothing else leaves within 513 fs. No bond is left broken or new. Its own record lists a doubt.", "r²SCAN": 13.5}, {"member": "amorphous SiO₂ with 2.1 OSiMe₃ and 2.1 OH per nm²", "note": "In r²SCAN: The Ar is reflected, and keeps 1.65 eV (6.6% of its energy). Knocked off the top: CH₃. Once relaxed, atoms of the slab that have moved by over 1 Å: 2 Si, 4 C, 3 O and 15 H (the deepest began 2.6 Å beneath the host's top), of which 6 took a like atom's place (5 with no change of bonds, as when a group turns). The furthest move is 3.69 Å. Bonds between its remaining atoms that are broken: none. New ones: none. Its own record lists a doubt.", "r²SCAN": 6.6}, {"member": "amorphous SiO₂ with 4.1 Si–CH₃ per nm²", "note": "In r²SCAN: The Ar is reflected, and keeps 3.46 eV (13.8% of its energy). Nothing else leaves within 548 fs. Once relaxed, atoms of the slab that have moved by over 1 Å: 3 C, 1 O and 9 H (the deepest began 1.2 Å beneath the host's top), of which 5 took a like atom's place (4 with no change of bonds, as when a group turns). The furthest move is 4.98 Å. Bonds between its remaining atoms that are broken: none. New ones: none. That is only a rearrangement, within 0.2 eV of the untouched slab's energy. Its own record lists a doubt.", "r²SCAN": 13.8}]}, {"quantity": "the projectile's greatest depth beneath the top layer of Si atoms, in Å", "methods_and_checks": ["Each value is from one trajectory of a neutral atom into a slab at rest, by Born–Oppenheimer dynamics in VASP in the functional that is named. It hasn't been checked against measurements. That layer's height is the one above which the slab at rest has about one such atom per 30 Å²."], "members": [{"member": "a rearranged form of amorphous SiO₂ with F", "note": "Its highest Si, which is bonded to 3 O and 1 F, lies 1.1 Å above that layer, and its highest atom of any kind 2.3 Å.", "r²SCAN": -2.45}, {"member": "a rearranged form of amorphous SiO₂ with OH", "note": "Its highest Si, which is bonded to 4 O, lies 1.0 Å above that layer, and its highest atom of any kind 2.7 Å. Its own record lists a doubt.", "r²SCAN": -2.28, "PBEsol": -2.25, "RPBE": -2.3}, {"member": "amorphous SiO₂ with 1.4 free OH per nm²", "note": "Its highest Si, which is bonded to 4 O, lies 0.7 Å above that layer, and its highest atom of any kind 1.8 Å. Its own record lists a doubt.", "r²SCAN": -2.04}, {"member": "amorphous SiO₂ with 2.1 OSiMe₃ and 2.1 OH per nm²", "note": "Its highest Si, which is bonded to 3 C and 1 O, lies 2.6 Å above that layer, and its highest atom of any kind 4.7 Å. Its own record lists a doubt.", "r²SCAN": -3.89}, {"member": "amorphous SiO₂ with 4.1 Si–CH₃ per nm²", "note": "Its highest Si, which is bonded to 1 C and 3 O, lies 0.6 Å above that layer, and its highest atom of any kind 2.8 Å. Its own record lists a doubt.", "r²SCAN": -1.88}]}, {"quantity": "the greatest kinetic energy of any of the slab's atoms, in eV", "methods_and_checks": ["Each value is from one trajectory of a neutral atom into a slab at rest, by Born–Oppenheimer dynamics in VASP in the functional that is named. It hasn't been checked against measurements."], "members": [{"member": "a rearranged form of amorphous SiO₂ with F", "r²SCAN": 10.95}, {"member": "a rearranged form of amorphous SiO₂ with OH", "note": "Its own record lists a doubt.", "r²SCAN": 10.87, "PBEsol": 9.52, "RPBE": 9.51}, {"member": "amorphous SiO₂ with 1.4 free OH per nm²", "note": "Its own record lists a doubt.", "r²SCAN": 5.43}, {"member": "amorphous SiO₂ with 2.1 OSiMe₃ and 2.1 OH per nm²", "note": "Its own record lists a doubt.", "r²SCAN": 4.92}, {"member": "amorphous SiO₂ with 4.1 Si–CH₃ per nm²", "note": "Its own record lists a doubt.", "r²SCAN": 4.12}]}, {"quantity": "the potential energy at the step with the greatest force on the projectile, in eV", "methods_and_checks": ["Single points in VASP on structures from one r²SCAN trajectory for each member, counted from the slab at rest and the projectile far away. All the methods share those structures, and what an impact leaves is partly chance, so their agreement doesn't make a jump between members a trend. No such energy has been checked against a measurement."], "members": [{"member": "a rearranged form of amorphous SiO₂ with F", "r²SCAN": 7.09, "r²SCAN+rVV10": 7.0, "PBEsol": 6.65, "RPBE": 7.38}, {"member": "a rearranged form of amorphous SiO₂ with OH", "note": "Its own record lists a doubt.", "r²SCAN": 7.14, "r²SCAN+rVV10": 7.07, "PBEsol": 6.76, "RPBE": 7.45}, {"member": "amorphous SiO₂ with 1.4 free OH per nm²", "note": "Its own record lists a doubt.", "r²SCAN": 11.99, "r²SCAN+rVV10": 11.87, "PBEsol": 11.43, "RPBE": 12.54}, {"member": "amorphous SiO₂ with 2.1 OSiMe₃ and 2.1 OH per nm²", "note": "Its own record lists a doubt.", "r²SCAN": 13.45, "r²SCAN+rVV10": 13.31, "PBEsol": 12.83, "RPBE": 14.03}, {"member": "amorphous SiO₂ with 4.1 Si–CH₃ per nm²", "note": "Its own record lists a doubt.", "r²SCAN": 13.15, "r²SCAN+rVV10": 13.0, "PBEsol": 12.55, "RPBE": 13.81}], "agreement": {"margin": 0.2, "all methods": {"on_each_member's_sign": {"agree": 5, "disagree": 0}, "on_each_pair's_order": {"agree": 9, "disagree": 0, "too_close_to_tell": 1}}, "r²SCAN+rVV10 against r²SCAN": {"on_each_member's_sign": {"agree": 5, "disagree": 0}, "on_each_pair's_order": {"agree": 9, "disagree": 0, "too_close_to_tell": 1}, "mean_difference": -0.114, "mean_absolute_difference_as_percent_of_the_mean_size": 1.1, "mean_absolute_difference_in_changes_between_members_as_percent_of_their_mean_size": 1.1}, "PBEsol against r²SCAN": {"on_each_member's_sign": {"agree": 5, "disagree": 0}, "on_each_pair's_order": {"agree": 9, "disagree": 0, "too_close_to_tell": 1}, "mean_difference": -0.52, "mean_absolute_difference_as_percent_of_the_mean_size": 4.9, "mean_absolute_difference_in_changes_between_members_as_percent_of_their_mean_size": 3.4}, "RPBE against r²SCAN": {"on_each_member's_sign": {"agree": 5, "disagree": 0}, "on_each_pair's_order": {"agree": 9, "disagree": 0, "too_close_to_tell": 1}, "mean_difference": 0.478, "mean_absolute_difference_as_percent_of_the_mean_size": 4.5, "mean_absolute_difference_in_changes_between_members_as_percent_of_their_mean_size": 5.4}}}, {"quantity": "the lasting energy of the relaxed slab and of all that left it, in eV", "methods_and_checks": ["Single points in VASP on structures from one r²SCAN trajectory for each member, counted from the slab at rest and the projectile far away. All the methods share those structures, and what an impact leaves is partly chance, so their agreement doesn't make a jump between members a trend. No such energy has been checked against a measurement. The periodic cells are small, which can change what leaves and the damage. Such cells were tested against much larger ones with Ar, on a learned potential. Where either cell lost an atom off its top, both lost as many in about 70%. The counts of broken bonds differed by 28% of their mean. Bonds are judged by distance."], "members": [{"member": "a rearranged form of amorphous SiO₂ with F", "r²SCAN": 3.4, "r²SCAN+rVV10": 3.35, "PBEsol": 3.05, "RPBE": 3.19}, {"member": "a rearranged form of amorphous SiO₂ with OH", "note": "Its own record lists a doubt.", "r²SCAN": 4.9, "r²SCAN+rVV10": 4.77, "PBEsol": 4.52, "RPBE": 4.98}, {"member": "amorphous SiO₂ with 1.4 free OH per nm²", "note": "No bond is left broken or new. Its own record lists a doubt."}, {"member": "amorphous SiO₂ with 2.1 OSiMe₃ and 2.1 OH per nm²", "note": "Its own record lists a doubt.", "r²SCAN": 3.88, "r²SCAN+rVV10": 4.03, "PBEsol": 4.2, "RPBE": 3.56}, {"member": "amorphous SiO₂ with 4.1 Si–CH₃ per nm²", "note": "Its own record lists a doubt.", "r²SCAN": -0.02, "r²SCAN+rVV10": 0.0, "PBEsol": 0.07, "RPBE": -0.11}], "agreement": {"margin": 0.3, "all methods": {"on_each_member's_sign": {"agree": 3, "disagree": 0, "too_close_to_tell": 1}, "on_each_pair's_order": {"agree": 6, "disagree": 0}}, "r²SCAN+rVV10 against r²SCAN": {"on_each_member's_sign": {"agree": 3, "disagree": 0, "too_close_to_tell": 1}, "on_each_pair's_order": {"agree": 6, "disagree": 0}, "mean_difference": -0.0025, "mean_absolute_difference_as_percent_of_the_mean_size": 2.9, "mean_absolute_difference_in_changes_between_members_as_percent_of_their_mean_size": 6.0}, "PBEsol against r²SCAN": {"on_each_member's_sign": {"agree": 3, "disagree": 0, "too_close_to_tell": 1}, "on_each_pair's_order": {"agree": 6, "disagree": 0}, "mean_difference": -0.08, "mean_absolute_difference_as_percent_of_the_mean_size": 9.3, "mean_absolute_difference_in_changes_between_members_as_percent_of_their_mean_size": 16.7}, "RPBE against r²SCAN": {"on_each_member's_sign": {"agree": 3, "disagree": 0, "too_close_to_tell": 1}, "on_each_pair's_order": {"agree": 6, "disagree": 0}, "mean_difference": -0.135, "mean_absolute_difference_as_percent_of_the_mean_size": 5.7, "mean_absolute_difference_in_changes_between_members_as_percent_of_their_mean_size": 8.7}}}]}